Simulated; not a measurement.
{"step": "SiH3CH2CHCH2* → SiH2CH2CHCH2* + H*", "face": "CoSi₂(111)", "method": "r²SCAN+rVV10 single points in two plane-wave PAW programs, our DFT code and VASP 6.6.1 (at 600 eV, mostly on its GW or hard potentials, with real-space projectors and from a rough start in RPBE), on a saddle and the minima on its two sides, as rev-vdW-DF2 made them from a learned potential's path. They share the slab of 108 atoms, the k-mesh and the smearing. Both values are without spin, so that they can be compared. rev-vdW-DF2 found no moment at the saddle, though r²SCAN may have a lower, magnetic state. The minima needn't be the lowest states of the reactants and products, and a star marks what is adsorbed. This tests the programs, and says nothing of the functional's own error.", "bonded": {"before": "C to 1 Si; C to 1 Co", "top": "C to 1 Si; C to 1 Co; Si to 1 Si; H to 1 Si", "after": "C to 1 Si; C to 1 Co and 1 Si; Si to 1 Si; H to 1 Co"}, "top_above_the_minimum_before_it_eV": {"our DFT code": 0.172, "VASP": 0.173, "difference": "0.001 eV, 0.6% of their mean size"}, "top_above_the_minimum_after_it_eV": {"our DFT code": 0.902, "VASP": 0.905, "difference": "0.003 eV, 0.3% of their mean size"}, "run_times": ["r²SCAN+rVV10 single point on a slab in our DFT code, with a search for lower electronic states, 3 runs (120 atoms): 206 to 318 s each on 16 vCPUs (AMD EPYC)."]}